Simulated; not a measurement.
{"material": "Fm-3m Au(111) on Fd-3m La₂Zr₂O₇(110)", "family": "metals on semiconductors and insulators", "design": {"substrate": "La2Zr2O7", "film": "Au", "fit": 1}, "method": "One abrupt interface between two stoichiometric slabs in vacuum, at 0 K, with the film strained to the substrate. Indices are on the axes of each space group's standard setting. Each crystal was relaxed beforehand in r²SCAN+rVV10 in VASP. The learned potential PET-MAD ranked its faces and endings, and with D3 chose the arrangement, and but for magnetic metals and some other magnets set the film's thinning and inner displacements and each slab's far face, which DFT holds as they are. r²SCAN+rVV10 in our DFT code (PAW, 480 eV, dipole correction) relaxed up to 6 Å on each side of the interface, and the same atoms of each slab alone, for up to three pairs of endings. The values are those of the pair with the highest work of separation less the cost of its two cuts, which is the potential's less what the bare slabs gain in DFT. Band edges are those of the unstrained bulk crystals in HSE06, plus any spin–orbit shift from r²SCAN in VASP, lined up by the atoms' potentials in each slab's middle, and followed to the interface along any field there.", "check_against_measurements": {"summary": "The barriers were compared with published measurements on 249 pairs, whatever face was measured and with a pair's two barriers related by its measured gap, and were 0.45 eV off for electrons and 0.53 for holes (root mean square), with the largest misses on wide gaps. Their differences between two substrates under one metal beat predicting none, though for electrons only narrowly without the gaps of over 5 eV, but those between two metals on one substrate didn't: they were 0.44 eV off against 0.38, though 70% of those measured at 0.2 eV or more had the right sign. The works were compared with those of 62 pairs, mostly from liquid drops on ceramics or glass and then raised by 28% (the median by which the solid metals' calculated surface energies exceed their liquids' measured surface tensions), and were 0.76 J/m² too high on average, most of all on nitrides, SiC and diamond, and their differences were worse than predicting none (1.04 against 0.54 J/m²). The dipole is unchecked. Where two metals' barriers were calculated to differ by 0.65 eV or more, the measured difference was typically a third of that, so a ranking of metals is the calculation's, and may not hold in real contacts. The 25 electron barriers that were calculated at 0.6 eV or less, with 1.5 eV or more for holes, were 0.5 eV too low on average. About a fifth of the library was added after this comparison: most of its magnets, ordered alloys and semimetals, every crystal of over 24 atoms, and those with Pr, Nd or a noble gas. Eleven electron barriers with those metals, seven of them Cr's, were then 0.77 eV off, or 0.43 without Cr on BN, which was 2.2 eV too low. Three more were stopped unfinished.", "properties": {"electron barrier": {"bar": "missed, with an error in a change of substrate of 0.63 eV, against a bar of 0.40 and 1.31 for predicting no change", "least_change_taken_as_resolved": "0.65 eV"}, "hole barrier": {"bar": "missed, with an error in a change of substrate of 0.80 eV, against a bar of 0.40 and 1.71 for predicting no change", "least_change_taken_as_resolved": "0.8 eV"}}, "failed": {"a barrier's change between two metals on one substrate": "an error of 0.44 eV, against a bar of 0.40 and 0.38 for predicting no change", "work of separation": "an error in a change of 1.04 J/m², against a bar of 0.45 and 0.54 for predicting no change"}}, "warnings": ["Nothing tests how far the two crystals would react in time, or whether this interface could be grown. Other faces, endings or oxygen contents can give very different values."], "caution": "Some of these results are doubtful; see the notes after them.", "substrate": {"formula": "La2Zr2O7", "space_group": "Fd-3m", "lattice_lengths_A": [10.784, 10.784, 10.784], "face": "(110)", "cells_in_the_ending": 1, "outer_planes_before_relaxing": "O₂, LaZr at 0.3 Å, O₂ at 0.7 Å, La₂Zr₂O₆ at 2.2 Å (the cut goes through a plane of O₄, and leaves it partly filled, with O₂)", "on_the_relaxed_bare_face": "each element's outermost atom lies at a depth of 0.0 Å for O, 0.2 Å for La and 0.3 Å for Zr", "hse06_gap_eV": 5.55, "r2scan_rvv10_gap_without_spin_orbit_coupling_eV": 4.49, "spin_orbit_coupling_included": true, "bare_ionisation_energy_eV": 6.64, "bare_electron_affinity_eV": 1.1}, "film": {"formula": "Au", "space_group": "Fm-3m", "lattice_lengths_A": [4.112, 4.112, 4.112], "face": "(111)", "cells_in_the_ending": 1, "outer_planes_before_relaxing": "Au, Au at 2.4 Å", "note": "The lattice lengths are the unstrained crystal's, and the bare levels the strained film's.", "bare_work_function_eV": 5.24}, "fit": "11 cells of Au(111) on 1 of La₂Zr₂O₇(110), with [2-31] along [1-10], in 82.2 Å² and 165 atoms; the film is strained by +4.3% and −2.1% in the plane and −1.5% along its normal", "values": {"electron_barrier_eV": 2.73, "hole_barrier_eV": 2.81, "work_of_separation_J_per_m2": 0.62, "shortest_distance_across_A": 2.2, "interface_dipole_eV": 1.41}, "standard_errors": {}, "definitions": {"electron_barrier_eV": "The substrate's conduction edge less the Fermi level.", "hole_barrier_eV": "The Fermi level less the substrate's valence edge.", "work_of_separation_J_per_m2": "The energy to part the interface into two relaxed slabs, with the film still strained.", "shortest_distance_across_A": "The shortest distance between an atom of the substrate and one of the film.", "interface_dipole_eV": "How far joining raises the film's levels against the substrate's, from where a common vacuum level puts them."}, "search": ["the learned potential PET-MAD, with D3's dispersion, relaxed 32 placings, and has a work of separation of 0.59 J/m² for this one", "La₂Zr₂O₇ ends, before relaxing and in one cell of its face, in O₂, LaZr at 0.3 Å, O₂ at 0.7 Å, La₂Zr₂O₆ at 2.2 Å (the cut goes through a plane of O₄, and leaves it partly filled, with O₂)"], "other_endings": [], "bonding": "shortest distance across 2.20 Å (Au–O, the film's atom first); contacts within 1.17 times their covalent radii and 0.7 Å of both atoms' shortest: Au–O 2.4 per nm² at 2.20–2.25 Å, Au–La 2.4 per nm² at 2.97–3.44 Å, Au–Zr 1.2 per nm² at 3.00 Å", "structure": {"cell_A": [[7.625, 0.0, 0.0], [0.0, 10.784, 0.0], [0.0, 0.0, 44.8]], "symbols": "O O La Zr O O La La Zr Zr O O O O O O O O O O La La Zr Zr O O O O La La Zr Zr O O O O O O O O O O La La Zr Zr O O O O La La Zr Zr O O O O O O O O O O La La Zr Zr O O O O La La Zr Zr O O O O O O O O O O La La Zr Zr O O O O La La Zr Zr O O O O O O O O La Zr O O Au Au Au Au Au Au Au Au Au Au Au Au Au Au Au Au Au Au Au Au Au Au Au Au Au Au Au Au Au Au Au Au Au Au Au Au Au Au Au Au Au Au Au Au Au Au Au Au Au Au Au Au Au Au Au", "substrate_atoms": 110, "positions_from_the_learned_potential_A": [[5.93, 8.13, 6.85], [1.7, 8.14, 6.84], [3.81, 9.62, 7.07], [7.62, 9.26, 7.17], [1.49, 0.01, 7.4], [6.13, 0.01, 7.4], [1.93, 6.74, 8.85], [5.7, 6.74, 8.84], [1.81, 1.2, 9.01], [5.82, 1.2, 9.01], [3.81, 8.34, 8.88], [0.0, 5.55, 9.0], [0.0, 2.13, 8.94], [3.81, 0.68, 8.72], [0.0, 8.57, 9.0], [3.81, 5.23, 8.93], [1.6, 10.75, 10.54], [2.25, 2.71, 10.39], [5.37, 2.71, 10.39], [6.03, 10.75, 10.54], [7.62, 4.05, 10.69], [3.81, 9.31, 10.93], [7.62, 9.36, 10.92], [3.81, 4.12, 10.7], [6.03, 8.11, 11.17], [5.38, 5.39, 11.2], [2.24, 5.39, 11.2], [1.6, 8.11, 11.18], [5.72, 1.35, 12.74], [1.91, 1.35, 12.74], [5.72, 6.74, 12.74], [1.91, 6.74, 12.74], [0.0, 2.7, 12.74], [3.81, 0.0, 12.74], [3.81, 7.63, 12.74], [0.0, 5.85, 12.74], [3.81, 3.16, 12.74], [0.0, 10.32, 12.74], [5.39, 5.39, 14.31], [6.05, 8.09, 14.31], [1.58, 8.09, 14.31], [2.23, 5.39, 14.31], [3.81, 9.44, 14.64], [0.0, 4.04, 14.64], [3.81, 4.04, 14.64], [0.0, 9.44, 14.64], [2.23, 2.7, 14.97], [1.58, 0.0, 14.97], [6.05, 0.0, 14.97], [5.39, 2.7, 14.97], [1.91, 6.74, 16.55], [5.72, 6.74, 16.55], [1.91, 1.35, 16.55], [5.72, 1.35, 16.55], [3.81, 8.09, 16.55], [0.0, 5.39, 16.55], [0.0, 2.23, 16.55], [3.81, 0.46, 16.55], [0.0, 8.55, 16.55], [3.81, 4.93, 16.55], [1.58, 0.0, 18.13], [2.23, 2.7, 18.13], [5.39, 2.7, 18.13], [6.05, 0.0, 18.13], [0.0, 4.04, 18.45], [3.81, 9.44, 18.45], [0.0, 9.44, 18.45], [3.81, 4.04, 18.45], [6.05, 8.09, 18.78], [5.39, 5.39, 18.78], [2.23, 5.39, 18.78], [1.58, 8.09, 18.78], [5.72, 1.35, 20.36], [1.91, 1.35, 20.36], [5.72, 6.74, 20.36], [1.91, 6.74, 20.36], [0.0, 2.7, 20.36], [3.81, 0.0, 20.36], [3.81, 7.63, 20.36], [0.0, 5.85, 20.36], [3.81, 3.16, 20.36], [0.0, 10.32, 20.36], [5.37, 5.4, 21.89], [6.04, 8.12, 21.9], [1.59, 8.13, 21.89], [2.26, 5.41, 21.9], [3.81, 9.28, 22.16], [7.62, 4.08, 22.38], [3.81, 4.11, 22.38], [0.0, 9.37, 22.24], [2.2, 2.74, 22.63], [1.62, 10.78, 22.56], [5.99, 10.77, 22.55], [5.4, 2.72, 22.64], [1.96, 6.68, 24.32], [5.7, 6.69, 24.28], [1.79, 1.28, 24.06], [5.8, 1.25, 24.07], [3.83, 8.27, 24.19], [0.02, 5.53, 24.1], [7.6, 2.19, 24.19], [3.8, 0.93, 24.46], [0.02, 8.55, 24.12], [3.82, 5.18, 24.17], [1.49, 10.73, 25.55], [6.09, 10.64, 25.52], [3.71, 9.76, 25.98], [7.61, 9.28, 26.0], [6.06, 7.94, 26.28], [1.75, 8.13, 26.25], [3.49, 8.34, 37.96], [1.82, 8.64, 35.58], [2.22, 6.98, 33.25], [3.29, 8.19, 30.91], [1.67, 8.54, 28.54], [5.57, 6.37, 37.96], [3.89, 6.68, 35.58], [4.3, 5.02, 33.25], [5.39, 6.3, 30.87], [3.64, 6.45, 28.49], [0.72, 7.35, 37.96], [6.67, 7.66, 35.58], [7.07, 6.0, 33.25], [0.51, 7.24, 30.82], [6.37, 7.48, 28.49], [4.88, 3.43, 37.96], [3.2, 3.74, 35.58], [3.61, 2.08, 33.25], [4.69, 3.39, 30.89], [3.02, 3.64, 28.42], [0.03, 4.41, 37.96], [5.97, 4.72, 35.58], [6.38, 3.06, 33.25], [7.44, 4.35, 30.89], [5.78, 4.58, 28.42], [2.8, 5.39, 37.96], [1.12, 5.7, 35.58], [1.53, 4.04, 33.25], [2.59, 5.3, 30.91], [0.9, 5.51, 28.46], [4.19, 0.49, 37.96], [2.51, 0.8, 35.58], [2.91, 9.92, 33.25], [4.02, 0.51, 30.97], [2.36, 0.83, 28.52], [6.96, 1.47, 37.96], [5.28, 1.78, 35.58], [5.69, 0.12, 33.25], [6.8, 1.45, 30.93], [5.12, 1.75, 28.45], [2.11, 2.45, 37.96], [0.43, 2.76, 35.58], [0.84, 1.1, 33.25], [1.9, 2.42, 30.91], [0.25, 2.7, 28.42], [6.27, 9.32, 37.96], [4.59, 9.62, 35.58], [4.99, 7.96, 33.25], [6.16, 9.23, 30.96], [4.48, 9.65, 28.82], [1.41, 10.3, 37.96], [7.36, 10.6, 35.58], [0.14, 8.94, 33.25], [1.29, 10.2, 30.88], [7.23, 10.65, 28.61]], "relaxed_positions_A": [[5.93, 8.13, 6.85], [1.7, 8.14, 6.84], [3.81, 9.62, 7.07], [7.62, 9.26, 7.17], [1.49, 0.01, 7.4], [6.13, 0.01, 7.4], [1.93, 6.74, 8.85], [5.7, 6.74, 8.84], [1.81, 1.2, 9.01], [5.82, 1.2, 9.01], [3.81, 8.34, 8.88], [0.0, 5.55, 9.0], [0.0, 2.13, 8.94], [3.81, 0.68, 8.72], [0.0, 8.57, 9.0], [3.81, 5.23, 8.93], [1.6, 10.75, 10.54], [2.25, 2.71, 10.39], [5.37, 2.71, 10.39], [6.03, 10.75, 10.54], [7.62, 4.05, 10.69], [3.81, 9.31, 10.93], [7.62, 9.36, 10.92], [3.81, 4.12, 10.7], [6.03, 8.11, 11.17], [5.38, 5.39, 11.2], [2.24, 5.39, 11.2], [1.6, 8.11, 11.18], [5.72, 1.35, 12.74], [1.91, 1.35, 12.74], [5.72, 6.74, 12.74], [1.91, 6.74, 12.74], [0.0, 2.7, 12.74], [3.81, 0.0, 12.74], [3.81, 7.63, 12.74], [0.0, 5.85, 12.74], [3.81, 3.16, 12.74], [0.0, 10.32, 12.74], [5.39, 5.39, 14.31], [6.05, 8.09, 14.31], [1.58, 8.09, 14.31], [2.23, 5.39, 14.31], [3.81, 9.44, 14.64], [0.0, 4.04, 14.64], [3.81, 4.04, 14.64], [0.0, 9.44, 14.64], [2.23, 2.7, 14.97], [1.58, 0.0, 14.97], [6.05, 0.0, 14.97], [5.39, 2.7, 14.97], [1.91, 6.74, 16.55], [5.72, 6.74, 16.55], [1.91, 1.35, 16.55], [5.72, 1.35, 16.55], [3.81, 8.09, 16.55], [0.0, 5.39, 16.55], [0.0, 2.23, 16.55], [3.81, 0.46, 16.55], [0.0, 8.55, 16.55], [3.81, 4.93, 16.55], [1.58, 0.0, 18.13], [2.23, 2.7, 18.13], [5.39, 2.7, 18.13], [6.05, 0.0, 18.13], [0.0, 4.04, 18.45], [3.81, 9.44, 18.45], [0.0, 9.44, 18.45], [3.81, 4.04, 18.45], [6.05, 8.09, 18.78], [5.39, 5.39, 18.78], [2.23, 5.39, 18.78], [1.58, 8.09, 18.78], [5.72, 1.35, 20.36], [1.91, 1.35, 20.36], [5.72, 6.74, 20.36], [1.91, 6.74, 20.36], [0.0, 2.7, 20.36], [3.81, 0.0, 20.36], [3.81, 7.63, 20.36], [0.0, 5.85, 20.36], [3.81, 3.16, 20.36], [0.0, 10.32, 20.36], [5.38, 5.4, 21.91], [6.05, 8.11, 21.92], [1.59, 8.12, 21.91], [2.25, 5.42, 21.92], [3.82, 9.28, 22.16], [7.62, 4.08, 22.36], [3.81, 4.11, 22.37], [0.0, 9.38, 22.22], [2.21, 2.74, 22.63], [1.62, 10.78, 22.58], [6.0, 10.77, 22.57], [5.4, 2.72, 22.63], [1.96, 6.67, 24.27], [5.7, 6.68, 24.27], [1.8, 1.3, 24.07], [5.8, 1.27, 24.08], [3.82, 8.27, 24.2], [0.02, 5.52, 24.12], [7.61, 2.19, 24.2], [3.8, 0.95, 24.48], [0.02, 8.53, 24.13], [3.82, 5.16, 24.17], [1.49, 10.74, 25.57], [6.09, 10.65, 25.53], [3.73, 9.76, 25.96], [7.62, 9.3, 25.97], [6.06, 7.96, 26.34], [1.74, 8.15, 26.33], [3.52, 8.31, 37.92], [1.84, 8.61, 35.54], [2.24, 6.95, 33.21], [3.28, 8.14, 30.88], [1.65, 8.52, 28.55], [5.6, 6.35, 37.92], [3.92, 6.65, 35.54], [4.32, 4.99, 33.21], [5.37, 6.26, 30.85], [3.54, 6.36, 28.51], [0.74, 7.33, 37.92], [6.69, 7.63, 35.54], [7.1, 5.97, 33.21], [0.49, 7.19, 30.78], [6.24, 7.41, 28.47], [4.9, 3.41, 37.92], [3.22, 3.71, 35.54], [3.63, 2.05, 33.21], [4.66, 3.36, 30.86], [2.96, 3.58, 28.4], [0.05, 4.39, 37.92], [6.0, 4.69, 35.54], [6.4, 3.03, 33.21], [7.4, 4.31, 30.87], [5.71, 4.51, 28.39], [2.82, 5.37, 37.92], [1.14, 5.67, 35.54], [1.55, 4.01, 33.21], [2.56, 5.25, 30.9], [0.81, 5.45, 28.45], [4.21, 0.46, 37.92], [2.53, 0.77, 35.54], [2.94, 9.89, 33.21], [4.01, 0.5, 30.97], [2.34, 0.78, 28.54], [6.98, 1.45, 37.92], [5.3, 1.75, 35.54], [5.71, 0.09, 33.21], [6.78, 1.42, 30.92], [5.08, 1.7, 28.47], [2.13, 2.43, 37.92], [0.45, 2.73, 35.54], [0.86, 1.07, 33.21], [1.88, 2.39, 30.88], [0.2, 2.65, 28.44], [6.29, 9.29, 37.92], [4.61, 9.59, 35.54], [5.02, 7.93, 33.21], [6.16, 9.18, 30.94], [4.47, 9.64, 28.84], [1.44, 10.27, 37.92], [7.38, 10.57, 35.54], [0.16, 8.91, 33.21], [1.28, 10.17, 30.88], [7.23, 10.61, 28.63]], "largest_force_eV_per_A": 0.047}, "notes_on_the_results": {"known_limit": "Against measurements of liquid metals on crystals with a gap, this method's works of separation did worse than predicting no change. They are those of ideal, clean faces, and can be many times the measured ones, above all on diamond, SiC and nitrides. Our DFT code often warns that a k-mesh, which is shifted off Γ, lacks the crystal's symmetry. For 107 bulk crystals with that warning, the HSE06 gaps were within 0.1 eV of VASP's. Its effect on the slabs is untested. ", "warnings": ["La₂Zr₂O₇'s bare levels, and so the dipole, are those of its partly filled plane, and may be far from a real surface's. So may the line-up, where the crystals hardly bond."]}, "run_times": ["structure search with the learned potential PET-MAD and D3 (165 atoms): 290 s on 16 vCPUs (Intel Xeon).", "r²SCAN+rVV10 potentials and edges of a bulk crystal in our DFT code (22 atoms): 9 s on 16 vCPUs (AMD EPYC).", "HSE06 band edges of a bulk crystal in our DFT code (22 atoms): 13 s on 60 vCPUs (AMD EPYC).", "r²SCAN+rVV10 relaxation of a slab in our DFT code, 3 runs (55 to 165 atoms): 69 to 919 s each on 16 vCPUs (AMD EPYC).", "r²SCAN+rVV10 single point of a slab in our DFT code (165 atoms): 311 s on 60 vCPUs (AMD EPYC).", "r²SCAN+rVV10 single point of a slab in our DFT code, 2 runs (55 to 110 atoms): 64 to 114 s each on 16 vCPUs (AMD EPYC)."]}